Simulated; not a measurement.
{"subject": "Segregation of Mg to the Σ7 (111) twist boundary of Cu (fcc)", "series": ["Guests at the Σ7 (111) twist boundary of Cu (fcc), in which the guest changes", "Mg at the grain boundaries of Cu (fcc), in which the boundary changes", "Mg at the Σ7 (111) twist boundary of fcc metals, in which the host changes"], "method": "Plane-wave PAW r²SCAN, at a cutoff of 450 eV, with no spin–orbit coupling, zero-point energy or entropy. The periodic cell has 273 sites and one guest for every 1.16 nm² of the boundary, 11.6 Å from its images. Its size is fixed, and its second boundary, whose atoms are held, is 14.6 Å away. The learned potential PET-MAD proposed forms at the boundary from 43 starts. r²SCAN relaxed 12 of those forms, mostly the likeliest to be lowest. The perfect crystal, in a cell of 108 sites, was searched likewise. The starts had the guest both on sites and in holes, and an atom that it replaces goes to the perfect crystal. The boundary has more symmetry than the whole cell, so some of the forms that were relaxed may be near copies. Only the lowest of any that match is listed. A guest beside a vacancy wasn't tried, and a large one may lie lower there. Relaxations ran to 0.015 eV/Å, looser than the program's default, on 4 k-points with a Gaussian smearing of 0.25 eV. Each energy is a single point on 20 k-points, at a smearing of 0.15 eV, with a search for lower electronic states, extrapolated to no smearing. In those the program solves a few k-points and interpolates to the rest, which isn't its default, and the search's trials take a coarser mesh. The other cells' meshes are about as dense. The other methods are such single points on r²SCAN's lowest structures, scaled to their own volume of Cu: PBEsol (360 eV, lengths × 0.9964) and RPBE (360 eV, lengths × 1.0269). Neighbours are an element's atoms up to 1.25 times as far as its nearest. A segregation energy is a form's energy less that of the guest's lowest form in the perfect crystal, so a negative one means that the boundary binds it. Whether the guest would dissolve or precipitate isn't tested.", "known_errors": "In our tests on 14 cases in metals, twice the area moved the lowest segregation energy by 0.04 eV on average (6% of the mean size, and at most 0.20 eV), and the change in the work of separation by 0.05 eV on average (5% of the mean size, and at most 0.39 eV). Harder searches on other potentials found a form over 0.05 eV lower, in the bulk or at the boundary, in none of 40 random cases, and on the faces in 1 of 40.", "lab_check": "This sort missed its lab check, of segregation energies in metals. Differences between guests' enthalpies in one metal were off by 0.43 eV, or 139% of their measured size. The median of three of our higher-energy boundaries stood for a polycrystal. Ours is the lowest site's energy at 0 K, while a measurement is made hot, and averages over many sites.", "clean_boundary": {"method": "r²SCAN", "crystal": "fcc", "sigma": 7, "disorientation_deg": 38.21, "energy_J_m2": 0.41, "excess_volume_A": 0.11, "work_of_separation_J_m2": 2.73, "roomiest_hole_radius_A": 1.83, "roomiest_hole_radius_in_the_bulk_A": 1.79, "repeat_in_coincidence_cells": 1, "found_by": "A search of 3,445 trials on interatomic potentials, ranked by the learned PET-MAD, varied the grains' slide, the boundary's number of atoms and its repeat, at the crystal's composition. r²SCAN relaxed the lowest candidates, and this is the lowest of those that ended soundly, or the simplest that ties with it. Another form lies within 3% of its energy."}, "in_the_perfect_crystal": [{"form": "in place of Cu", "r²SCAN": {"site_without_the_guest": {"neighbours": "12 Cu at a mean 2.53 Å", "Voronoi_volume_A3": 11.4}, "guest_to_neighbours_A": {"Cu": [2.58, 2.58, 2.58, 2.58, 2.58, 2.58, 2.58, 2.58, 2.58, 2.58, 2.58, 2.58]}, "guest_Voronoi_volume_A3": 12.2, "largest_move_of_the_host_A": 0.05, "guest_Bader_charge_e": 1.59}}], "at_the_boundary": [{"form": "in place of Cu, 1.1 Å from the plane (the roomiest site)", "r²SCAN": {"site_without_the_guest": {"neighbours": "10 Cu at a mean 2.51 Å", "Voronoi_volume_A3": 11.9}, "guest_to_neighbours_A": {"Cu": [2.4, 2.57, 2.58, 2.62, 2.62, 2.62, 2.62, 2.63, 2.64, 2.65, 2.96]}, "guest_Voronoi_volume_A3": 13.1, "largest_move_of_the_host_A": 0.22, "guest_Bader_charge_e": 1.59, "segregation_energy_eV": -0.21}}, {"form": "in place of Cu, 1.1 Å from the plane", "r²SCAN": {"site_without_the_guest": {"neighbours": "11 Cu at a mean 2.54 Å", "Voronoi_volume_A3": 11.8}, "guest_to_neighbours_A": {"Cu": [2.41, 2.55, 2.59, 2.61, 2.61, 2.62, 2.62, 2.63, 2.65, 2.65, 2.9, 2.96]}, "guest_Voronoi_volume_A3": 13.0, "largest_move_of_the_host_A": 0.21, "guest_Bader_charge_e": 1.58, "segregation_energy_eV": -0.18}}, {"form": "in place of Cu, 1.1 Å from the plane", "r²SCAN": {"site_without_the_guest": {"neighbours": "11 Cu at a mean 2.54 Å", "Voronoi_volume_A3": 11.8}, "guest_to_neighbours_A": {"Cu": [2.42, 2.56, 2.56, 2.61, 2.61, 2.62, 2.63, 2.63, 2.65, 2.65, 2.84]}, "guest_Voronoi_volume_A3": 12.9, "largest_move_of_the_host_A": 0.2, "guest_Bader_charge_e": 1.58, "segregation_energy_eV": -0.18}}, {"form": "in place of Cu, 3.1 Å from the plane (the tightest site)", "r²SCAN": {"site_without_the_guest": {"neighbours": "12 Cu at a mean 2.53 Å", "Voronoi_volume_A3": 11.4}, "guest_to_neighbours_A": {"Cu": [2.57, 2.57, 2.58, 2.58, 2.58, 2.58, 2.58, 2.58, 2.59, 2.59, 2.59, 2.59]}, "guest_Voronoi_volume_A3": 12.2, "largest_move_of_the_host_A": 0.08, "guest_Bader_charge_e": 1.59, "segregation_energy_eV": 0.02}}], "lowest_form": {"segregation_energy_eV": {"r²SCAN": -0.21, "PBEsol": -0.22, "RPBE": -0.17}, "agreement": "The methods agree on the sign. In r²SCAN, PBEsol and RPBE the boundary binds the guest. They span 0.05 eV, or 23% of the largest."}, "cohesion": {"method": "The cell is parted at the weakest cut that was found for the clean boundary (others may be as weak) by 13 Å of vacuum, with a dipole correction, and relaxed. The change in the work of separation is the guest's energy on the faces less that in its lowest form at the boundary (Rice and Wang's measure), so a positive one strengthens it and a negative one embrittles it. This is ideal brittle parting, with no plasticity, and it matters only as far as the guest gathers there. r²SCAN relaxed 3 of the potential's forms on the faces.", "lab_check": "This sort passed its lab check, of the sign of a guest's effect on cohesion in metals. Most of those measurements are loose, and the size of the change is unchecked.", "with_the_guest_in_its_lowest_form_on_or_just_under_either_face": {"form": "in place of Cu, 0.6 Å beyond the outermost plane of a face", "r²SCAN": {"site_without_the_guest": {"neighbours": "9 Cu at a mean 2.52 Å"}, "guest_off_that_site_A": 0.55, "guest_to_neighbours_A": {"Cu": [2.64, 2.64, 2.64, 2.64, 2.64, 2.64, 2.94, 2.94, 2.94]}, "largest_move_of_the_host_A": 0.08, "guest_Bader_charge_e": 1.48, "change_in_work_function_eV": -0.13, "segregation_energy_eV": -0.6}, "change_in_work_of_separation_eV_per_guest": {"r²SCAN": -0.4, "PBEsol": -0.42, "RPBE": -0.19}, "at_this_coverage": {"r²SCAN": {"J_m2": -0.06, "percent_of_the_clean_work": -2.0}}, "agreement": "The methods agree on the sign. In r²SCAN, PBEsol and RPBE it lowers the work of separation of the boundary. They span 0.23 eV, or 55% of the largest."}, "with_the_guest_left_where_that_cut_finds_it": "the same form"}, "structure": {"about": "The lowest form at the boundary, relaxed in r²SCAN, in Å, from the guest outwards. The boundary is normal to z.", "cell": [[10.034, 5.793, 0.0], [-10.034, 5.793, 0.0], [0.919, 1.847, 27.057]], "atoms": "Mg 0.00 0.00 0.00; Cu -0.03 -0.47 2.36; Cu -0.53 2.52 -0.08; Cu 1.97 1.67 -0.06; Cu -2.50 0.78 -0.11; Cu -0.98 1.09 -2.17; Cu 1.46 0.25 -2.16; Cu -1.92 -1.79 -0.13; Cu 0.51 -2.58 -0.09; Cu 2.48 -0.90 -0.08; Cu -0.48 -1.42 -2.18; Cu 0.49 2.05 2.08; Cu -1.86 1.29 2.11; Cu 2.36 0.41 2.05; Cu -2.44 -1.17 2.09; Cu 1.87 -2.06 2.03; Cu -0.56 -2.87 2.06; Cu 0.95 2.71 -2.14; Cu -2.86 -0.59 -2.16; Cu 1.91 -2.22 -2.15; Cu 1.50 4.07 -0.11; Cu 4.28 0.74 -0.13; Cu -2.84 3.31 -0.08; Cu -0.50 1.00 4.22; Cu -4.29 -0.87 -0.07; Cu 2.82 -3.35 -0.07; Cu -1.44 -4.17 -0.06; Cu -1.44 3.57 -2.17; Cu 3.35 1.92 -2.15; Cu -3.36 1.92 -2.15; Cu 3.84 -0.59 -2.18; Cu -0.01 -3.90 -2.16; Cu 0.48 1.36 -4.22; Cu -2.40 -3.09 -2.17; Cu -1.43 -0.29 -4.23; Cu 0.96 -1.12 -4.22; Cu -1.46 3.72 2.04; Cu 1.46 -0.69 4.22; Cu 2.80 2.90 2.06; Cu -1.02 -1.55 4.24; Cu -4.30 0.43 2.06; Cu 4.23 -1.19 2.10; Cu 1.89 1.79 4.15; Cu -0.95 4.95 -0.07; Cu -2.88 0.15 4.16; Cu -4.81 1.64 -0.05; Cu 3.86 3.32 -0.08; Cu -1.92 2.20 -4.23; Cu -3.89 -3.36 -0.08; Cu 2.88 0.54 -4.23; Cu -2.86 -3.74 2.06; Cu 0.88 4.61 2.10; Cu -0.96 -2.78 -4.23; Cu 4.86 -1.73 -0.12; Cu 0.92 -5.08 -0.12; Cu 1.46 -4.49 2.10; Cu -3.89 2.89 2.06; Cu 0.92 -3.14 4.14; Cu -0.03 3.46 4.14; Cu 4.80 1.29 2.10; Cu -2.42 2.64 4.14; Cu -4.80 -2.08 2.04; Cu 3.81 0.15 4.15; Cu 0.48 5.19 -2.17; Cu -5.24 0.26 -2.16; Cu -4.77 -2.22 -2.16; Cu 4.29 -3.07 -2.15; Cu 0.00 3.84 -4.22; Cu 2.39 3.02 -4.22; Cu -3.82 0.54 -4.22; Cu -3.34 -1.95 -4.22; Cu 3.34 -1.95 -4.22; Cu 1.43 -3.60 -4.22; Cu 3.32 -2.35 4.13; Cu -3.38 -2.35 4.13; Cu -1.46 -4.00 4.15; Cu 5.72 1.09 -2.18; Cu 0.00 0.00 -6.29; Cu 0.94 0.69 6.24; Cu 2.35 4.27 4.16; Cu -1.46 -0.14 6.25; Cu 4.27 2.64 4.14; Cu 0.46 -1.79 6.24; Cu -4.80 1.79 4.15; Cu -6.69 0.02 -0.16; Cu 6.69 0.02 -0.16; Cu -5.26 -0.69 4.14; Cu -0.98 2.36 6.23; Cu 6.22 -1.40 -2.18; Cu -4.31 3.02 -4.22; Cu 4.78 2.20 -4.23; Cu 5.26 -0.29 -4.24; Cu -0.47 -5.26 -4.23; Cu -2.86 -4.43 -4.23; Cu -0.48 2.48 -6.28; Cu -2.39 0.82 -6.28; Cu 1.91 1.65 -6.28; Cu 2.39 -0.83 -6.28; Cu -1.91 -1.66 -6.29; Cu 0.48 -2.49 -6.29; Cu -6.21 2.05 2.08; Cu 2.86 -0.97 6.23; Cu 6.65 -0.46 2.13; Cu -1.95 -2.64 6.24; Cu -6.72 -0.46 2.14; Cu 1.41 3.17 6.22; Cu -5.73 -1.11 -4.22; Cu 3.32 1.52 6.21; Cu 5.70 -1.52 4.16; Cu -3.36 1.52 6.21; Cu -3.84 -0.97 6.21; Cu 2.37 -3.44 6.21; Cu 6.19 0.97 4.16; Cu -0.02 -4.27 6.21; Cu -7.16 -1.40 -2.17; Cu -6.21 1.36 -4.22; Cu -4.30 -0.83 -6.28; Cu 1.44 4.13 -6.28; Cu 2.87 -3.31 -6.28; Cu -2.87 3.31 -6.29; Cu 4.30 0.83 -6.29; Cu -1.43 -4.15 -6.29; Cu -0.50 4.84 6.21; Cu -2.89 4.00 6.22; Cu -7.66 1.08 -2.17; Cu -4.77 1.65 -6.28; Cu -3.82 -3.31 -6.29; Cu 0.96 -4.97 -6.29; Cu 4.78 -1.66 -6.29; Cu 5.24 -0.14 6.22; Cu 4.76 -2.63 6.22; Cu 3.80 4.00 6.21; Cu -0.02 -0.42 8.30; Cu -7.19 0.97 4.16; Cu 8.14 0.25 -2.17; Cu 1.43 0.28 -8.35; Cu -0.95 1.11 -8.35; Cu -0.48 -1.37 -8.35; Cu -5.75 0.69 6.21; Cu 0.45 2.07 8.29; Cu -1.94 1.24 8.29; Cu 2.37 0.41 8.29; Cu -2.41 -1.25 8.29; Cu 1.90 -2.07 8.29; Cu 5.70 2.34 6.21; Cu -0.50 -2.90 8.29; Cu 7.65 -1.12 -4.23; Cu -2.86 -0.55 -8.34; Cu 1.92 -2.20 -8.35; Cu 0.96 2.76 -8.35; Cu 8.11 -0.69 4.14; Cu -8.12 -0.29 -4.23; Cu -6.69 0.00 -6.29; Cu -6.21 -2.49 -6.29; Cu 6.69 -0.01 -6.29; Cu 3.83 -0.55 -8.34; Cu -2.38 -3.03 -8.35; Cu 0.01 -3.86 -8.35; Cu -3.34 1.94 -8.35; Cu -1.43 3.59 -8.35; Cu -1.45 3.73 8.29; Cu 3.35 1.94 -8.35; Cu 2.84 2.89 8.28; Cu 9.07 0.43 2.06; Cu -4.33 0.41 8.28; Cu 4.28 -1.25 8.29; Cu 0.93 4.55 8.28; Cu 1.41 -4.55 8.27; Cu -3.84 2.89 8.28; Cu 4.75 1.24 8.27; Cu -4.80 -2.07 8.28; Cu 7.62 0.69 6.22; Cu 2.39 -4.68 -8.35; Cu -4.77 -2.20 -8.35; Cu -5.26 0.28 -8.35; Cu 4.31 -3.03 -8.35; Cu 5.74 1.12 -8.35; Cu -8.14 -0.14 6.22; Cu -0.50 0.94 10.34; Cu -9.57 0.16 4.15; Cu 1.41 -0.69 10.35; Cu -1.43 -0.24 -10.40; Cu 6.21 -1.38 -8.35; Cu 0.48 1.39 -10.41; Cu 0.94 -1.09 -10.41; Cu -0.97 -1.54 10.36; Cu -6.24 2.06 8.28; Cu 6.67 -0.42 8.28; Cu -6.71 -0.42 8.28; Cu 1.87 1.79 10.36; Cu -2.90 0.14 10.34; Cu 2.86 0.56 -10.40; Cu -0.94 -2.75 -10.42; Cu -1.90 2.24 -10.42; Cu 0.95 -3.17 10.34; Cu -0.02 3.45 10.36; Cu -2.40 2.62 10.34; Cu 3.79 0.13 10.34; Cu 9.08 -0.83 -6.29; Cu -3.33 -1.92 -10.40; Cu -7.17 -1.37 -8.35; Cu -3.83 0.56 -10.40; Cu 3.36 -1.92 -10.40; Cu 0.02 3.87 -10.40; Cu 1.44 -3.55 -10.42; Cu 2.40 3.04 -10.42; Cu 7.13 2.06 8.29; Cu 3.33 -2.34 10.36; Cu -3.36 -2.34 10.36; Cu -1.47 -4.01 10.36; Cu 2.37 4.25 10.36; Cu 4.29 2.62 10.33; Cu -4.82 1.79 10.35; Cu -5.28 -0.69 10.35; Cu -0.48 -5.23 -10.40; Cu 8.12 0.28 -8.35; Cu 5.26 -0.24 -10.40; Cu -2.86 -4.40 -10.41; Cu -1.93 5.10 10.35; Cu 0.45 5.93 10.33; Cu 5.72 -1.54 10.36; Cu -5.75 -1.09 -10.41; Cu 6.18 0.94 10.34; Cu -5.25 -3.55 -10.42; Cu -6.21 1.39 -10.41; Cu 5.74 -2.75 -10.42; Cu 9.05 0.42 8.28; Cu -1.51 -0.19 12.38; Cu 0.92 0.66 12.43; Cu -0.02 0.05 -12.49; Cu 0.50 -1.80 12.43; Cu -0.92 2.28 12.39; Cu -7.19 0.94 10.34; Cu -1.86 -1.58 -12.44; Cu 2.39 -0.86 -12.42; Cu -9.55 -0.55 -8.34; Cu -2.45 0.89 -12.44; Cu 1.89 1.66 -12.49; Cu -0.43 2.51 -12.49; Cu 0.48 -2.46 -12.51; Cu 2.82 -0.95 12.43; Cu -1.93 -2.63 12.45; Cu 3.33 1.57 12.36; Cu -3.36 1.57 12.36; Cu 1.41 3.17 12.45; Cu 7.63 -1.09 -10.42; Cu -3.87 -0.95 12.43; Cu -0.01 -4.22 12.36; Cu 2.42 -3.51 12.39; Cu -4.30 -0.86 -12.42; Cu 4.24 0.89 -12.44; Cu -8.12 -0.24 -10.40; Cu -1.46 -4.14 -12.49; Cu 2.92 -3.29 -12.49; Cu -2.86 3.33 -12.51; Cu -0.53 4.85 12.43; Cu -2.84 3.99 12.43; Cu 0.90 -4.90 -12.44; Cu 5.18 -0.19 12.38; Cu 4.83 -1.58 -12.44; Cu -3.77 -3.29 -12.49; Cu -4.80 1.66 -12.49; Cu 3.85 3.99 12.43; Cu 1.83 5.60 12.38; Cu -5.77 0.66 12.43; Cu 5.77 2.28 12.39; Cu -5.28 3.17 12.45; Cu 6.67 0.05 -12.49; Cu -6.71 0.05 -12.49; Cu -6.21 -2.46 -12.51; Cu 7.61 0.66 12.43; Cu -8.55 -1.58 -12.44; Cu 9.08 -0.86 -12.42"}, "run_times": ["relaxations with the learned potential PET-MAD, which propose the guest's sites, 3 runs (108 to 273 atoms): 161 to 492 s each on 16 vCPUs (AMD EPYC, Intel Xeon).", "r²SCAN relaxation, 4 runs (108 to 109 atoms): 95 to 590 s each on 8 vCPUs (AMD EPYC).", "r²SCAN single point, with a search for lower electronic states, in the DFT code (108 atoms): 354 s on 16 vCPUs (AMD EPYC).", "r²SCAN single point, with a search for lower electronic states, in the DFT code, 2 runs (108 to 273 atoms): 30 to 140 s each on one H200.", "PBEsol stresses of the perfect crystal, for its lattice, in the DFT code (1 atoms): 4 s on 16 vCPUs (AMD EPYC).", "PBEsol single point, with a search for lower electronic states, in the DFT code, 2 runs (108 atoms): 319 to 541 s each on 8 vCPUs (AMD EPYC).", "RPBE stresses of the perfect crystal, for its lattice, in the DFT code (1 atoms): 5 s on 16 vCPUs (AMD EPYC).", "RPBE single point, with a search for lower electronic states, in the DFT code, 2 runs (108 atoms): 466 to 658 s each on 8 vCPUs (AMD EPYC).", "r²SCAN relaxation, 14 runs (273 atoms): 170 to 570 s each on 32 vCPUs (AMD EPYC, Intel Xeon).", "r²SCAN single point, with a search for lower electronic states, in the DFT code, 8 runs (273 atoms): 1,239 to 4,137 s each on 32 vCPUs (AMD EPYC, Intel Xeon).", "PBEsol single point, with a search for lower electronic states, in the DFT code, 2 runs (273 atoms): 53 to 64 s each on one H100.", "PBEsol single point, with a search for lower electronic states, in the DFT code, 2 runs (273 atoms): 43 to 69 s each on one H200.", "RPBE single point, with a search for lower electronic states, in the DFT code, 2 runs (273 atoms): 49 to 61 s each on one H100.", "RPBE single point, with a search for lower electronic states, in the DFT code, 2 runs (273 atoms): 49 to 71 s each on one H200.", "r²SCAN relaxation (273 atoms): 20 s on one H200.", "r²SCAN relaxation, 4 runs (273 to 274 atoms): 19 to 51 s each on one H100.", "r²SCAN single point, with a search for lower electronic states, in the DFT code (273 atoms): 149 s on one H100."]}